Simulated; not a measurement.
{"formula": "Mg3NpN4", "space_group": "I4/mmm", "property": "magnetic ordering temperature, exchange couplings and magnons", "method": {"name": "r²SCAN fit to collinear orders' energies, with a classical Monte Carlo", "program": "The DFT code and UppASD 6.0.2", "known_error": "Our tests had too few crystals with such spins to give its error."}, "notes": ["The couplings are from the energies of collinear orders, with the relaxed crystal held. 18 runs were made, in cells of up to 32 atoms. The k-meshes have 24 to 75 points.", "The Curie–Weiss temperature is much rougher than an ordering temperature, and can have the wrong sign where couplings compete.", "With the same couplings, quantum spins S would have mean-field and Curie–Weiss temperatures (S + 1)/S times as large as these classical ones.", "The remaining notes are on the crystal's structure and ground state.", "A partly filled 5f shell has several states in r²SCAN, and a calculation can end in one that is up to 0.1 eV per atom above the lowest, with another gap and another ranking of the magnetic orders.", "The ground state's moments on neptunium are the spins alone, without the orbital moments that spin–orbit coupling brings. The real moments on neptunium, and their order, may be quite different, or they may vanish.", "r²SCAN puts the filled 5f levels of neptunium too high and the empty ones too low, so the real gap may be much wider than r²SCAN's.", "With spin–orbit coupling a gap in r²SCAN is usually too narrow, so it needn't be nearer the real one than the gap without.", "r²SCAN can choose the wrong magnetic order, or give one to a crystal that really has none."], "caution": "Some of these results are doubtful; see the notes after them.", "values": {"neel_temperature_K": null}, "structure": {"cell": {"a": 4.54, "c": 8.716}, "sites": [["Mg", "2a", 0, 0, 0], ["Mg", "4d", 0, 0.5, 0.25], ["Np", "2b", 0, 0, 0.5], ["N", "4c", 0, 0.5, 0], ["N", "4e", 0, 0, 0.2695]], "relaxed_in": "r²SCAN", "starting_structure": "a guess, made by putting other elements into another crystal's structure, and relaxing or resizing it with learned potentials"}, "ground_state": {"method": "r²SCAN", "program": "dft", "energy_above_hull_meV_per_atom": 0, "magnetic_order": "antiferromagnetic"}, "notes_on_the_results": {"notes": ["Because of the f moments of Np, none of the figures below is given as a value.", "They are fitted to E = −Σ J e·e over pairs of unit vectors, so a positive J favours parallel spins. There are 6 couplings, out to 9.1 Å, which take in those of longer bonds. Of the couplings, 4 are too small to tell from none, and taken as none. The fit misses the energies by 0.04 meV per spin, where those energies span 27 meV per spin. The spins are Np 1.0 μB, by the orders' net moments. Spin–orbit coupling is left out, and the functional describes the f moments of Np badly, so what follows may be far from the truth.", "The chief couplings in meV, each with the first atom's number of such neighbours and how their spins lie: Np–Np −6.43 (4 at 4.54 Å, opposed), +0.35 (8 at 5.41 Å, half opposed).", "All of one atom's couplings add up to: Np +25.7 meV. In such a sum each counts as positive where it favours this order. In the model, parallel spins lie 24 meV per spin above this order, with the structure held.", "In the model this order is stable against every small turn, so no spiral, canting or other order lies lower.", "In a classical Monte Carlo (UppASD) it orders at 42 K, against 100 K in mean field. In one direction its order has next to no stiffness, since its layers or chains are hardly coupled or since couplings cancel, and a lone layer or chain of such spins never quite orders. So the Monte Carlo's figure is only an estimate: the temperature at which the order spreads across the finite sample that was simulated, or across one of its layers. Whether and where the real crystal orders would depend on its anisotropy and on quantum fluctuations, which are left out. The Curie–Weiss temperature is −89 K for these classical spins.", "Magnons, by UppASD's linear spin-wave theory without anisotropy: their band is 54 meV wide, and long waves travel at 25 km/s in the fastest direction. The long waves' speed in the slowest direction couldn't be settled."]}, "run_times": {"this_property": ["r²SCAN single point, 16 runs (spin-polarised): from 11 s (16 atoms, 60 k-points) to 67 s (32 atoms, 24 k-points) on 4 vCPUs, summing to 7.9 min.", "r²SCAN single point, 2 runs (32 atoms, 30 k-points, spin-polarised): 19 s each on 16 vCPUs (Intel Xeon).", "UppASD, classical Heisenberg Monte Carlo temperature scan with the model's ground state and spin waves (2 spins and 12 couplings per cell, supercells of some thousands of spins): 31 s on 16 vCPUs (AMD EPYC).", "Together these used 50 vCPU-minutes."]}}